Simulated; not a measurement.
{"material": "F-43m AlAs(110) on F-43m LiZnN(110)", "family": "junctions of semiconductors and insulators", "design": {"substrate": "LiZnN", "film": "AlAs", "fit": 1}, "method": "One abrupt interface between two stoichiometric slabs in vacuum, at 0 K, with the film strained to the substrate. Each crystal was relaxed beforehand in r²SCAN+rVV10 in VASP. The learned potential PET-MAD ranked its faces and endings, and with D3 chose the arrangement, and but for a ferromagnet set the film's thinning and inner displacements and each slab's far face, which DFT holds as they are. r²SCAN+rVV10 in our DFT code (PAW, 480 eV, dipole correction) relaxed up to 6 Å on each side of the interface, and the same atoms of each slab alone, for up to three pairs of endings. The values are those of the pair with the highest work of separation less what its two cuts cost in the potential. Band edges are those of the unstrained bulk crystals in HSE06, plus any spin–orbit shift from r²SCAN in VASP, lined up by the atoms' potentials in each slab's middle, and followed to the interface along any field there.", "check_against_measurements": {"summary": "The valence offsets were compared with published measurements on 103 pairs, whatever face was measured, and the conduction offsets on 40, many of them derived from measured gaps. They were 0.91 and 0.93 eV off (root mean square). Half of the valence offsets were within 0.38 eV, but 19 missed by over 1 eV, and the worst by 3.9 eV. Sorted afterwards, those with a face that is said to be made neutral by a partly filled plane, or with a warning of a field, did no better than predicting no change, and those with a gap of over 6 eV were about 1.2 eV off. The work and the dipole are unchecked. About a fifth of the library was added after this comparison: most of its magnets, ordered alloys and semimetals, every crystal of over 24 atoms, and those with Pr, Nd or a noble gas.", "properties": {"valence offset": {"bar": "missed, with a mean error in a change of 0.92 eV, against a bar of 0.35 and 1.76 for predicting no change", "least_change_taken_as_resolved": "0.95 eV"}, "conduction offset": {"bar": "missed, with a mean error in a change of 0.70 eV, against a bar of 0.35 and 1.42 for predicting no change", "least_change_taken_as_resolved": "0.95 eV"}}}, "known_limit": "Our DFT code often warns that a k-mesh, which is shifted off Γ, lacks the crystal's symmetry. For 107 bulk crystals with that warning, the HSE06 gaps were within 0.1 eV of VASP's. Its effect on the slabs is untested.", "warnings": ["Nothing tests whether the two crystals would react, or whether this interface could be grown. Other faces, endings or oxygen contents can give very different values."], "substrate": {"formula": "LiZnN", "space_group": "F-43m", "lattice_lengths_A": [4.86, 4.86, 4.86], "face": "(110)", "cells_in_the_ending": 1, "outer_planes_before_relaxing": "LiZnN, LiZnN at 1.7 Å", "hse06_gap_eV": 1.9, "spin_orbit_coupling_included": true, "bare_ionisation_energy_eV": 4.48, "bare_electron_affinity_eV": 2.58}, "film": {"formula": "AlAs", "space_group": "F-43m", "lattice_lengths_A": [5.667, 5.667, 5.667], "face": "(110)", "cells_in_the_ending": 1, "outer_planes_before_relaxing": "AlAs, AlAs at 2.0 Å", "hse06_gap_eV": 1.98, "spin_orbit_coupling_included": true, "bare_ionisation_energy_eV": 5.71, "bare_electron_affinity_eV": 3.73}, "fit": "3 cells of AlAs(110) on 4 of LiZnN(110), with [1-1-2] along [1-10], in 66.8 Å² and 210 atoms; the film is strained by −1.0% and −1.0% in the plane and +0.6% along its normal", "values": {"valence_offset_eV": 0.33, "conduction_offset_eV": 0.41, "work_of_separation_J_per_m2": 1.16, "shortest_distance_across_A": 1.84, "interface_dipole_eV": 1.56, "alignment": "staggered (type II), with the lower conduction edge in LiZnN and the higher valence edge in AlAs"}, "standard_errors": {}, "definitions": {"valence_offset_eV": "The film's valence edge less the substrate's.", "conduction_offset_eV": "The film's conduction edge less the substrate's.", "work_of_separation_J_per_m2": "The energy to part the interface into two relaxed slabs, with the film still strained.", "shortest_distance_across_A": "The shortest distance between an atom of the substrate and one of the film.", "interface_dipole_eV": "How far joining raises the film's levels against the substrate's, from where a common vacuum level puts them."}, "search": ["the learned potential PET-MAD, with D3's dispersion, relaxed 32 placings, and has a work of separation of 1.20 J/m² for this one", "LiZnN ends, before relaxing and in one cell of its face, in LiZnN, LiZnN at 1.7 Å", "AlAs ends, before relaxing and in one cell of its face, in AlAs, AlAs at 2.0 Å"], "other_endings": [], "bonding": "shortest distance across 1.84 Å (Al–N, the film's atom first); contacts within 1.17 times their covalent radii and 0.7 Å of both atoms' shortest: Al–N 3.0 per nm² at 1.84–1.87 Å, As–N 1.5 per nm² at 1.97 Å, Al–Zn 1.5 per nm² at 2.42 Å, As–Zn 3.0 per nm² at 2.42–2.64 Å, Al–Li 1.5 per nm² at 2.49 Å, As–Li 6.0 per nm² at 2.51–2.63 Å", "structure": {"cell_A": [[6.873, 0.0, 0.0], [0.0, 9.719, 0.0], [0.0, 0.0, 53.76]], "symbols": "Li Zn N Li Zn N Li Zn N Li Zn N Li Zn N Li Zn N Li Zn N Li Zn N Li Zn N Li Zn N Li Zn N Li Zn N Li Zn N Li Zn N Li Zn N Li Zn N Li Zn N Li Zn N Li Zn N Li Zn N Li Zn N Li Zn N Li Zn N Li Zn N Li Zn N Li Zn N Li Zn N Li Zn N Li Zn N Li Zn N Li Zn N Li Zn N Li Zn N Li Zn N Li Zn N Li Zn N Li Zn N Li Zn N Li Zn N Li Zn N Li Zn N Li Zn N Li Zn N Li Zn N Li Zn N Li Zn N Li Zn N Li Zn N Li Zn N Li Zn N Li Zn N Li Zn N Al As Al As Al As Al As Al As Al As Al As Al As Al As Al As Al As Al As Al As Al As Al As Al As Al As Al As Al As Al As Al As Al As Al As Al As Al As Al As Al As", "substrate_atoms": 156, "positions_from_the_learned_potential_A": [[3.43, 0.0, 7.26], [0.0, 2.65, 7.78], [1.72, 3.62, 7.62], [1.72, 2.38, 9.36], [1.72, 4.84, 9.22], [0.0, 1.21, 9.24], [6.87, 4.86, 10.98], [3.44, 2.45, 11.01], [1.72, 3.65, 11.0], [1.72, 2.43, 12.7], [1.72, 0.0, 12.7], [3.44, 1.21, 12.7], [0.0, 0.0, 14.42], [0.0, 2.43, 14.42], [1.72, 3.64, 14.42], [1.72, 2.43, 16.14], [1.72, 0.0, 16.14], [0.0, 1.21, 16.14], [3.44, 0.0, 17.86], [0.0, 2.43, 17.86], [1.72, 3.64, 17.86], [1.72, 2.43, 19.57], [1.72, 0.0, 19.57], [0.0, 1.21, 19.57], [0.0, 0.0, 21.29], [3.44, 2.43, 21.29], [1.72, 3.64, 21.29], [1.72, 2.43, 23.01], [1.72, 4.86, 23.01], [3.44, 1.21, 23.01], [6.75, 0.03, 24.67], [0.03, 2.45, 24.69], [1.75, 3.65, 24.75], [1.71, 2.34, 26.47], [1.4, 9.56, 26.33], [6.84, 1.24, 26.35], [6.83, 9.02, 28.79], [0.04, 1.8, 28.28], [1.9, 3.59, 28.28], [3.43, 4.86, 7.26], [0.0, 7.51, 7.78], [1.72, 8.48, 7.62], [1.72, 7.24, 9.36], [1.72, 9.7, 9.22], [0.0, 6.07, 9.24], [6.87, 0.0, 10.98], [3.44, 7.31, 11.01], [1.72, 8.51, 11.0], [1.72, 7.29, 12.7], [1.72, 4.86, 12.7], [3.44, 6.07, 12.7], [0.0, 4.86, 14.42], [0.0, 7.29, 14.42], [1.72, 8.5, 14.42], [1.72, 7.29, 16.14], [1.72, 4.86, 16.14], [0.0, 6.07, 16.14], [3.44, 4.86, 17.86], [0.0, 7.29, 17.86], [1.72, 8.5, 17.86], [1.72, 7.29, 19.57], [1.72, 4.86, 19.57], [0.0, 6.07, 19.57], [0.0, 4.86, 21.29], [3.44, 7.29, 21.29], [1.72, 8.5, 21.29], [1.72, 7.29, 23.01], [1.72, 9.72, 23.01], [3.44, 6.07, 23.01], [0.12, 4.84, 24.73], [6.82, 7.29, 24.7], [1.71, 8.46, 24.64], [1.71, 7.17, 26.23], [1.87, 4.78, 26.55], [0.07, 5.93, 26.4], [6.87, 4.44, 28.08], [0.41, 6.8, 28.24], [1.55, 8.28, 27.78], [6.87, 0.0, 7.26], [3.44, 2.65, 7.78], [5.16, 3.62, 7.62], [5.16, 2.38, 9.36], [5.15, 4.84, 9.22], [3.44, 1.21, 9.24], [3.44, 4.86, 10.98], [0.0, 2.45, 11.01], [5.16, 3.65, 11.0], [5.15, 2.43, 12.7], [5.15, 0.0, 12.7], [6.87, 1.21, 12.7], [3.44, 0.0, 14.42], [3.44, 2.43, 14.42], [5.15, 3.64, 14.42], [5.15, 2.43, 16.14], [5.15, 0.0, 16.14], [3.44, 1.21, 16.14], [6.87, 0.0, 17.86], [3.44, 2.43, 17.86], [5.15, 3.64, 17.86], [5.15, 2.43, 19.57], [5.15, 0.0, 19.57], [3.44, 1.21, 19.57], [3.44, 0.0, 21.29], [6.87, 2.43, 21.29], [5.15, 3.64, 21.29], [5.15, 2.43, 23.01], [5.15, 4.86, 23.01], [6.87, 1.21, 23.01], [3.41, 0.01, 24.8], [3.45, 2.42, 24.75], [5.17, 3.66, 24.73], [5.29, 2.54, 26.46], [5.1, 0.15, 26.61], [3.4, 1.28, 26.45], [2.95, 9.71, 27.97], [3.54, 2.42, 28.12], [5.35, 3.18, 28.48], [6.87, 4.86, 7.26], [3.44, 7.51, 7.78], [5.16, 8.48, 7.62], [5.16, 7.24, 9.36], [5.15, 9.7, 9.22], [3.44, 6.07, 9.24], [3.44, 0.0, 10.98], [0.0, 7.31, 11.01], [5.16, 8.51, 11.0], [5.15, 7.29, 12.7], [5.15, 4.86, 12.7], [6.87, 6.07, 12.7], [3.44, 4.86, 14.42], [3.44, 7.29, 14.42], [5.15, 8.5, 14.42], [5.15, 7.29, 16.14], [5.15, 4.86, 16.14], [3.44, 6.07, 16.14], [6.87, 4.86, 17.86], [3.44, 7.29, 17.86], [5.15, 8.5, 17.86], [5.15, 7.29, 19.57], [5.15, 4.86, 19.57], [3.44, 6.07, 19.57], [3.44, 4.86, 21.29], [6.87, 7.29, 21.29], [5.15, 8.5, 21.29], [5.15, 7.29, 23.01], [5.15, 9.72, 23.01], [6.87, 6.07, 23.01], [3.4, 4.85, 24.68], [3.51, 7.31, 24.73], [5.16, 8.52, 24.79], [5.27, 7.46, 26.73], [5.17, 5.06, 26.23], [3.5, 6.06, 26.48], [3.62, 4.84, 28.59], [3.24, 7.35, 28.1], [4.8, 8.89, 28.32], [3.43, 9.17, 45.8], [1.34, 0.41, 46.5], [0.36, 9.44, 44.36], [4.93, 0.51, 44.23], [3.77, 9.42, 42.22], [1.46, 0.49, 42.27], [0.35, 9.43, 40.23], [4.92, 0.51, 40.23], [3.78, 9.43, 38.21], [1.48, 0.51, 38.21], [0.35, 9.43, 36.2], [4.92, 0.51, 36.2], [3.83, 9.43, 34.16], [1.52, 0.51, 34.18], [0.48, 9.53, 32.1], [4.99, 0.45, 32.09], [4.15, 9.09, 30.04], [1.64, 0.74, 30.08], [5.72, 5.93, 45.8], [3.63, 6.89, 46.5], [2.65, 6.2, 44.36], [0.35, 6.99, 44.23], [6.06, 6.18, 42.22], [3.75, 6.97, 42.27], [2.64, 6.19, 40.23], [0.34, 6.99, 40.23], [6.08, 6.19, 38.21], [3.78, 6.99, 38.21], [2.64, 6.19, 36.2], [0.34, 6.99, 36.2], [6.08, 6.21, 34.2], [3.8, 7.02, 34.25], [2.58, 6.17, 32.36], [0.36, 7.07, 32.23], [6.1, 6.19, 30.26], [3.74, 6.75, 30.38], [1.14, 2.7, 45.8], [5.92, 3.65, 46.5], [4.94, 2.96, 44.36], [2.64, 3.75, 44.23], [1.48, 2.94, 42.22], [6.04, 3.73, 42.27], [4.93, 2.95, 40.23], [2.63, 3.75, 40.23], [1.49, 2.95, 38.21], [6.07, 3.75, 38.21], [4.93, 2.95, 36.2], [2.63, 3.75, 36.2], [1.46, 2.93, 34.2], [6.04, 3.75, 34.15], [4.8, 2.86, 32.22], [2.56, 3.77, 32.21], [1.52, 3.18, 30.08], [5.96, 3.72, 30.28]], "relaxed_positions_A": [[3.43, 0.0, 7.26], [0.0, 2.65, 7.78], [1.72, 3.62, 7.62], [1.72, 2.38, 9.36], [1.72, 4.84, 9.22], [0.0, 1.21, 9.24], [6.87, 4.86, 10.98], [3.44, 2.45, 11.01], [1.72, 3.65, 11.0], [1.72, 2.43, 12.7], [1.72, 0.0, 12.7], [3.44, 1.21, 12.7], [0.0, 0.0, 14.42], [0.0, 2.43, 14.42], [1.72, 3.64, 14.42], [1.72, 2.43, 16.14], [1.72, 0.0, 16.14], [0.0, 1.21, 16.14], [3.44, 0.0, 17.86], [0.0, 2.43, 17.86], [1.72, 3.64, 17.86], [1.72, 2.43, 19.57], [1.72, 0.0, 19.57], [0.0, 1.21, 19.57], [0.0, 0.0, 21.29], [3.44, 2.43, 21.29], [1.72, 3.64, 21.29], [1.72, 2.43, 23.01], [1.72, 4.86, 23.01], [3.44, 1.21, 23.01], [6.73, 0.04, 24.67], [0.04, 2.46, 24.69], [1.75, 3.64, 24.75], [1.7, 2.32, 26.52], [1.33, 9.52, 26.35], [6.84, 1.24, 26.35], [6.84, 8.97, 28.84], [-0.03, 1.74, 28.31], [1.93, 3.6, 28.3], [3.43, 4.86, 7.26], [0.0, 7.51, 7.78], [1.72, 8.48, 7.62], [1.72, 7.24, 9.36], [1.72, 9.7, 9.22], [0.0, 6.07, 9.24], [6.87, 0.0, 10.98], [3.44, 7.31, 11.01], [1.72, 8.51, 11.0], [1.72, 7.29, 12.7], [1.72, 4.86, 12.7], [3.44, 6.07, 12.7], [0.0, 4.86, 14.42], [0.0, 7.29, 14.42], [1.72, 8.5, 14.42], [1.72, 7.29, 16.14], [1.72, 4.86, 16.14], [0.0, 6.07, 16.14], [3.44, 4.86, 17.86], [0.0, 7.29, 17.86], [1.72, 8.5, 17.86], [1.72, 7.29, 19.57], [1.72, 4.86, 19.57], [0.0, 6.07, 19.57], [0.0, 4.86, 21.29], [3.44, 7.29, 21.29], [1.72, 8.5, 21.29], [1.72, 7.29, 23.01], [1.72, 9.72, 23.01], [3.44, 6.07, 23.01], [0.13, 4.85, 24.74], [6.82, 7.29, 24.71], [1.71, 8.46, 24.64], [1.71, 7.15, 26.24], [1.88, 4.77, 26.56], [0.08, 5.92, 26.41], [6.88, 4.41, 28.08], [0.44, 6.78, 28.26], [1.55, 8.28, 27.8], [6.87, 0.0, 7.26], [3.44, 2.65, 7.78], [5.16, 3.62, 7.62], [5.16, 2.38, 9.36], [5.15, 4.84, 9.22], [3.44, 1.21, 9.24], [3.44, 4.86, 10.98], [0.0, 2.45, 11.01], [5.16, 3.65, 11.0], [5.15, 2.43, 12.7], [5.15, 0.0, 12.7], [6.87, 1.21, 12.7], [3.44, 0.0, 14.42], [3.44, 2.43, 14.42], [5.15, 3.64, 14.42], [5.15, 2.43, 16.14], [5.15, 0.0, 16.14], [3.44, 1.21, 16.14], [6.87, 0.0, 17.86], [3.44, 2.43, 17.86], [5.15, 3.64, 17.86], [5.15, 2.43, 19.57], [5.15, 0.0, 19.57], [3.44, 1.21, 19.57], [3.44, 0.0, 21.29], [6.87, 2.43, 21.29], [5.15, 3.64, 21.29], [5.15, 2.43, 23.01], [5.15, 4.86, 23.01], [6.87, 1.21, 23.01], [3.4, 0.02, 24.84], [3.45, 2.44, 24.76], [5.17, 3.67, 24.73], [5.3, 2.57, 26.46], [5.1, 0.17, 26.63], [3.43, 1.31, 26.46], [2.93, 9.73, 27.96], [3.56, 2.44, 28.12], [5.36, 3.16, 28.54], [6.87, 4.86, 7.26], [3.44, 7.51, 7.78], [5.16, 8.48, 7.62], [5.16, 7.24, 9.36], [5.15, 9.7, 9.22], [3.44, 6.07, 9.24], [3.44, 0.0, 10.98], [0.0, 7.31, 11.01], [5.16, 8.51, 11.0], [5.15, 7.29, 12.7], [5.15, 4.86, 12.7], [6.87, 6.07, 12.7], [3.44, 4.86, 14.42], [3.44, 7.29, 14.42], [5.15, 8.5, 14.42], [5.15, 7.29, 16.14], [5.15, 4.86, 16.14], [3.44, 6.07, 16.14], [6.87, 4.86, 17.86], [3.44, 7.29, 17.86], [5.15, 8.5, 17.86], [5.15, 7.29, 19.57], [5.15, 4.86, 19.57], [3.44, 6.07, 19.57], [3.44, 4.86, 21.29], [6.87, 7.29, 21.29], [5.15, 8.5, 21.29], [5.15, 7.29, 23.01], [5.15, 9.72, 23.01], [6.87, 6.07, 23.01], [3.39, 4.86, 24.68], [3.52, 7.32, 24.74], [5.16, 8.52, 24.79], [5.32, 7.48, 26.78], [5.18, 5.09, 26.21], [3.5, 6.05, 26.48], [3.63, 4.86, 28.57], [3.25, 7.37, 28.1], [4.79, 8.91, 28.34], [3.43, 9.17, 45.85], [1.34, 0.4, 46.55], [0.36, 9.43, 44.41], [4.93, 0.51, 44.28], [3.77, 9.41, 42.27], [1.46, 0.49, 42.32], [0.35, 9.42, 40.28], [4.92, 0.51, 40.28], [3.79, 9.42, 38.27], [1.49, 0.51, 38.26], [0.35, 9.42, 36.25], [4.92, 0.51, 36.25], [3.83, 9.43, 34.2], [1.52, 0.5, 34.23], [0.47, 9.53, 32.14], [4.97, 0.45, 32.12], [4.12, 9.11, 30.04], [1.62, 0.74, 30.11], [5.72, 5.93, 45.85], [3.63, 6.88, 46.55], [2.66, 6.19, 44.41], [0.35, 6.99, 44.28], [6.06, 6.17, 42.27], [3.75, 6.97, 42.32], [2.64, 6.18, 40.28], [0.34, 6.99, 40.28], [6.08, 6.18, 38.27], [3.78, 6.99, 38.26], [2.64, 6.18, 36.25], [0.34, 6.99, 36.25], [6.08, 6.2, 34.24], [3.8, 7.01, 34.3], [2.6, 6.17, 32.38], [0.36, 7.06, 32.28], [6.12, 6.19, 30.28], [3.75, 6.75, 30.39], [1.14, 2.69, 45.85], [5.92, 3.64, 46.55], [4.95, 2.95, 44.41], [2.64, 3.75, 44.28], [1.48, 2.93, 42.27], [6.05, 3.73, 42.32], [4.93, 2.94, 40.28], [2.63, 3.75, 40.28], [1.5, 2.94, 38.27], [6.07, 3.75, 38.26], [4.93, 2.94, 36.25], [2.63, 3.75, 36.25], [1.47, 2.93, 34.24], [6.04, 3.75, 34.2], [4.81, 2.86, 32.26], [2.57, 3.77, 32.24], [1.53, 3.18, 30.08], [5.99, 3.72, 30.32]], "largest_force_eV_per_A": 0.017}, "run_times": ["structure search with the learned potential PET-MAD and D3 (210 atoms): 402 s on 16 vCPUs (AMD EPYC).", "r²SCAN+rVV10 potentials and edges of a bulk crystal in our DFT code, 2 runs (2 to 3 atoms): 3 to 4 s each on 16 vCPUs (AMD EPYC).", "HSE06 band edges of a bulk crystal in our DFT code, 2 runs (2 to 3 atoms): 5 to 6 s each on 16 vCPUs (AMD EPYC).", "r²SCAN+rVV10 relaxation of a slab in our DFT code, 3 runs (54 to 210 atoms): 58 to 786 s each on 16 vCPUs (AMD EPYC, Intel Xeon).", "r²SCAN+rVV10 single point of a slab in our DFT code, 3 runs (54 to 210 atoms): 30 to 211 s each on 16 vCPUs (AMD EPYC)."]}